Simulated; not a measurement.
{"material": "P4₂/nmc ZrO₂(001) on I4mm Pb₂ZrTiO₆(110) [perovskite (100)]", "family": "junctions of semiconductors and insulators", "design": {"substrate": "Pb2ZrTiO6", "film": "ZrO2 P4_2/nmc", "fit": 1}, "method": "One abrupt interface between two stoichiometric slabs in vacuum, at 0 K, with the film strained to the substrate. Indices are on the axes of each space group's standard setting. Each crystal was relaxed beforehand in r²SCAN+rVV10 in VASP. The learned potential PET-MAD ranked its faces and endings, and with D3 chose the arrangement, and but for magnetic metals and some other magnets set the film's thinning and inner displacements and each slab's far face, which DFT holds as they are. r²SCAN+rVV10 in our DFT code (PAW, 480 eV, dipole correction) relaxed up to 6 Å on each side of the interface, and the same atoms of each slab alone, for up to three pairs of endings. The values are those of the pair with the highest work of separation less the cost of its two cuts, which is the potential's less what the bare slabs gain in DFT. Band edges are those of the unstrained bulk crystals in HSE06, plus any spin–orbit shift, lined up by the atoms' potentials in each slab's middle, and followed to the interface along any field there. The spin–orbit shifts of Pb₂ZrTiO₆ are HSE06's own, on that build. They're how far the whole zone's edges move, against the mean potential, when the coupling is turned on. The spin–orbit shifts of ZrO₂ are from r²SCAN in VASP.", "check_against_measurements": {"summary": "The valence offsets were compared with published measurements on 103 pairs, whatever face was measured, and the conduction offsets on 40, many of them derived from measured gaps. They were 0.91 and 0.93 eV off (root mean square). Half of the valence offsets were within 0.38 eV, but 19 missed by over 1 eV, and the worst by 3.9 eV. Sorted afterwards, those with a face that is said to be made neutral by a partly filled plane, or with a warning of a field, did no better than predicting no change, and those with a gap of over 6 eV were about 1.2 eV off. The work and the dipole are unchecked. About a fifth of the library was added after this comparison: most of its magnets, ordered alloys and semimetals, every crystal of over 24 atoms, and those with Pr, Nd or a noble gas.", "properties": {"valence offset": {"bar": "missed, with a mean error in a change of 0.92 eV, against a bar of 0.35 and 1.76 for predicting no change", "least_change_taken_as_resolved": "0.95 eV"}, "conduction offset": {"bar": "missed, with a mean error in a change of 0.70 eV, against a bar of 0.35 and 1.42 for predicting no change", "least_change_taken_as_resolved": "0.95 eV"}}}, "known_limit": "Our DFT code often warns that a k-mesh, which is shifted off Γ, lacks the crystal's symmetry. For 107 bulk crystals with that warning, the HSE06 gaps were within 0.1 eV of VASP's. Its effect on the slabs is untested.", "warnings": ["Pb₂ZrTiO₆ is a small ordered cell, which stands for a crystal whose mixed atoms are usually disordered. Its gap and band edges may differ from a random one's by a few tenths of an eV.", "Nothing tests how far the two crystals would react in time, or whether this interface could be grown. Other faces, endings or oxygen contents can give very different values."], "caution": "Some of these results are doubtful; see the notes after them.", "substrate": {"formula": "Pb2ZrTiO6", "space_group": "I4mm", "lattice_lengths_A": [5.683, 5.683, 8.287], "face": "(110)", "cells_in_the_ending": 1, "outer_planes_before_relaxing": "ZrTiO₄, Pb₂O₂ at 2.0 Å", "on_the_relaxed_bare_face": "each element's outermost atom lies at a depth of 0.0 Å for O, 0.3 Å for Zr, 0.3 Å for Ti and 1.6 Å for Pb", "hse06_gap_eV": 3.11, "r2scan_rvv10_gap_without_spin_orbit_coupling_eV": 2.58, "spin_orbit_coupling_included": true, "bare_ionisation_energy_eV": 6.21, "bare_electron_affinity_eV": 3.09}, "film": {"formula": "ZrO2", "space_group": "P4_2/nmc", "lattice_lengths_A": [3.596, 3.596, 5.201], "face": "(001)", "cells_in_the_ending": 1, "outer_planes_before_relaxing": "O, Zr at 1.0 Å, O at 2.1 Å, O at 2.6 Å", "on_the_relaxed_bare_face": "each element's outermost atom lies at a depth of 0.0 Å for O and 0.9 Å for Zr", "note": "The lattice lengths are the unstrained crystal's, and the bare levels the strained film's.", "hse06_gap_eV": 5.69, "r2scan_rvv10_gap_without_spin_orbit_coupling_eV": 4.58, "spin_orbit_coupling_included": true, "bare_ionisation_energy_eV": 8.86, "bare_electron_affinity_eV": 3.17}, "fit": "5 cells of ZrO₂(001) on 2 of Pb₂ZrTiO₆(110), with [2-10] along [1-10], in 66.6 Å² and 205 atoms; the film is strained by +3.1% and +0.0% in the plane and −0.3% along its normal", "values": {"valence_offset_eV": -1.55, "conduction_offset_eV": 1.03, "work_of_separation_J_per_m2": 1.64, "shortest_distance_across_A": 1.91, "interface_dipole_eV": 1.11, "alignment": "straddling (type I), with the lower conduction edge in Pb₂ZrTiO₆ and the higher valence edge in Pb₂ZrTiO₆"}, "standard_errors": {}, "definitions": {"valence_offset_eV": "The film's valence edge less the substrate's.", "conduction_offset_eV": "The film's conduction edge less the substrate's.", "work_of_separation_J_per_m2": "The energy to part the interface into two relaxed slabs, with the film still strained.", "shortest_distance_across_A": "The shortest distance between an atom of the substrate and one of the film.", "interface_dipole_eV": "How far joining raises the film's levels against the substrate's, from where a common vacuum level puts them."}, "search": ["the learned potential PET-MAD, with D3's dispersion, relaxed 32 placings of 2 pairs of endings, and has a work of separation of 1.65 J/m² for this one", "Pb₂ZrTiO₆ ends, before relaxing and in one cell of its face, in ZrTiO₄, Pb₂O₂ at 2.0 Å", "ZrO₂ ends, before relaxing and in one cell of its face, in O, Zr at 1.0 Å, O at 2.1 Å, O at 2.6 Å", "Pb₂ZrTiO₆'s indices are on its ordered cell's axes, and its (110) is the (100) face of its parent perovskite"], "other_endings": ["in the same DFT with Pb₂ZrTiO₆ ending in Pb₂O₂, ZrTiO₄ at 2.1 Å, which ranks 1.34 J/m² behind: valence offset −3.25 eV, conduction offset −0.67 eV, dipole +0.01 eV and work of separation 0.34 J/m², with a bare ionisation energy of 5.60 eV for Pb₂ZrTiO₆ and O–Pb nearest across (its joined cell's furthest atom, of Pb, moved 0.56 Å)"], "bonding": "shortest distance across 1.91 Å (O–Ti, the film's atom first); contacts within 1.17 times their covalent radii and 0.7 Å of both atoms' shortest: O–Ti 1.5 per nm² at 1.91 Å, Zr–O 7.5 per nm² at 2.05–2.38 Å, O–Zr 6.0 per nm² at 2.12–2.20 Å", "structure": {"cell_A": [[5.595, 5.769, 0.0], [-5.949, 5.769, 0.0], [0.0, 0.0, 50.4]], "symbols": "O Pb Pb O Zr Ti O O O O O Pb Pb O Zr Ti O O O O O Pb Pb O Zr Ti O O O O O Pb Pb O Zr Ti O O O O O Pb Pb O Zr Ti O O O O O Pb Pb O Zr Ti O O O O O Pb Pb O Zr Ti O O O O O Pb Pb O Zr Ti O O O O O Pb Pb O Zr Ti O O O O O Pb Pb O Zr Ti O O O O O Zr O O Zr O O Zr O O Zr O O Zr O O Zr O O Zr O O Zr O O Zr O O Zr O O Zr O O Zr O O Zr O O Zr O O Zr O O Zr O O Zr O O Zr O O Zr O O Zr O O Zr O O Zr O O Zr O O Zr O O Zr O O Zr O O Zr O O Zr O O Zr O O Zr O O Zr O O Zr O O Zr O O Zr O O Zr O", "substrate_atoms": 100, "positions_from_the_learned_potential_A": [[-1.15, 7.33, 6.5], [-1.86, 9.64, 6.6], [1.29, 1.43, 6.53], [1.72, 3.7, 6.63], [-1.45, 6.9, 8.49], [1.47, 4.09, 8.45], [-2.52, 8.63, 8.55], [-0.03, 5.16, 8.39], [2.82, 5.53, 8.42], [0.63, 2.26, 8.6], [1.74, 3.92, 10.46], [-4.52, 7.1, 10.61], [-1.76, 9.87, 10.56], [-1.23, 6.88, 10.58], [1.51, 4.14, 12.54], [-1.45, 7.01, 12.54], [0.11, 5.5, 12.54], [-2.77, 8.28, 12.54], [0.28, 2.45, 12.54], [3.16, 5.42, 12.54], [-1.26, 6.82, 14.49], [-1.7, 10.05, 14.55], [-4.5, 7.16, 14.55], [1.72, 3.93, 14.61], [-1.47, 7.02, 16.56], [1.52, 4.12, 16.56], [-2.87, 8.38, 16.56], [0.2, 5.4, 16.56], [3.07, 5.33, 16.56], [0.36, 2.53, 16.56], [1.72, 3.93, 18.51], [-4.5, 7.16, 18.57], [-1.7, 10.05, 18.57], [-1.26, 6.82, 18.63], [1.54, 4.15, 20.57], [-1.44, 7.04, 20.63], [0.04, 5.45, 20.68], [-2.78, 8.3, 20.52], [0.28, 2.46, 20.7], [3.12, 5.48, 20.35], [-1.42, 7.09, 22.6], [-1.55, 9.62, 22.71], [-4.41, 6.91, 22.3], [2.09, 4.24, 22.58], [-1.42, 6.82, 24.8], [1.38, 3.96, 24.29], [-2.66, 8.9, 24.69], [0.14, 5.36, 24.05], [1.57, 4.36, 26.12], [0.32, 2.58, 23.94], [-0.97, 1.56, 6.5], [-1.68, 3.87, 6.6], [1.12, 7.2, 6.53], [1.54, 9.47, 6.63], [4.32, 6.9, 8.49], [1.29, 9.86, 8.45], [-2.34, 2.86, 8.55], [-0.2, 10.93, 8.39], [-2.95, 5.53, 8.42], [0.45, 8.03, 8.6], [-4.03, 3.92, 10.46], [1.26, 7.1, 10.61], [-1.59, 4.1, 10.56], [-1.05, 1.11, 10.58], [1.33, 9.91, 12.54], [4.32, 7.01, 12.54], [-0.07, 11.27, 12.54], [3.0, 8.28, 12.54], [0.1, 8.22, 12.54], [-2.62, 5.42, 12.54], [4.51, 6.82, 14.49], [-1.53, 4.28, 14.55], [1.27, 7.16, 14.55], [1.54, 9.7, 14.61], [4.31, 7.02, 16.56], [1.34, 9.89, 16.56], [2.9, 8.38, 16.56], [0.03, 11.17, 16.56], [-2.7, 5.33, 16.56], [0.18, 8.3, 16.56], [1.54, 9.7, 18.51], [1.27, 7.16, 18.57], [-1.53, 4.28, 18.57], [4.51, 6.82, 18.63], [1.34, 9.82, 20.58], [4.24, 6.97, 20.63], [-5.61, 5.51, 20.7], [-2.59, 2.53, 20.47], [0.05, 8.23, 20.46], [-2.67, 5.46, 20.61], [4.13, 6.79, 22.58], [-1.4, 4.31, 22.48], [1.51, 7.03, 22.83], [1.51, 9.5, 22.65], [-1.13, 1.24, 24.63], [-4.3, 4.25, 24.47], [2.57, 7.56, 24.9], [-5.51, 5.53, 24.26], [-2.68, 5.25, 24.37], [0.05, 8.39, 24.86], [2.75, 6.91, 43.9], [4.5, 6.34, 42.99], [-0.57, 2.3, 42.07], [2.75, 6.92, 41.3], [-2.35, 2.89, 40.34], [-0.59, 2.32, 39.37], [2.73, 6.94, 38.73], [4.48, 6.36, 37.75], [-0.59, 2.32, 36.72], [2.73, 6.94, 36.18], [-2.34, 2.9, 35.15], [-0.59, 2.32, 34.14], [2.73, 6.94, 33.58], [4.48, 6.36, 32.57], [-0.37, 2.23, 31.62], [2.85, 6.92, 30.85], [-2.55, 3.02, 29.91], [-0.6, 2.57, 29.07], [2.52, 7.47, 28.12], [4.38, 6.75, 27.71], [-0.64, 2.43, 26.38], [-5.29, 5.76, 43.9], [-3.54, 5.18, 42.99], [-3.02, 6.92, 42.07], [-5.3, 5.77, 41.3], [1.15, 1.73, 40.34], [-3.04, 6.94, 39.37], [-5.32, 5.79, 38.73], [-3.57, 5.21, 37.75], [-3.04, 6.94, 36.72], [-5.32, 5.78, 36.18], [1.16, 1.74, 35.15], [-3.04, 6.94, 34.14], [-5.32, 5.78, 33.58], [-3.57, 5.21, 32.57], [-2.91, 6.91, 31.61], [-5.22, 5.72, 30.94], [1.17, 1.76, 30.02], [-2.94, 6.93, 29.15], [-5.3, 6.16, 28.35], [-3.47, 5.61, 27.59], [-2.8, 7.18, 26.46], [1.71, 3.45, 43.9], [-2.49, 8.65, 42.99], [3.98, 4.61, 42.07], [1.7, 3.46, 41.3], [2.2, 5.19, 40.34], [3.96, 4.63, 39.37], [1.68, 3.48, 38.73], [-2.52, 8.67, 37.75], [3.95, 4.63, 36.72], [1.68, 3.47, 36.18], [2.2, 5.2, 35.15], [3.96, 4.63, 34.14], [1.68, 3.48, 33.58], [-2.52, 8.67, 32.57], [4.02, 4.6, 31.48], [1.76, 3.48, 31.04], [2.17, 5.16, 30.02], [3.86, 4.96, 28.81], [1.8, 3.42, 28.39], [3.37, 3.51, 26.85], [4.14, 5.5, 26.14], [-0.74, 8.07, 43.9], [1.01, 7.49, 42.99], [1.53, 9.22, 42.07], [-0.75, 8.07, 41.3], [-0.25, 9.81, 40.34], [1.5, 9.24, 39.37], [-0.77, 8.1, 38.73], [0.98, 7.51, 37.75], [1.5, 9.24, 36.72], [-0.77, 8.09, 36.18], [-0.25, 9.82, 35.15], [1.5, 9.25, 34.14], [-0.77, 8.09, 33.58], [0.98, 7.51, 32.57], [1.7, 9.16, 31.59], [-0.62, 8.11, 30.75], [-0.38, 9.9, 29.78], [1.48, 9.71, 29.04], [-0.71, 8.76, 27.79], [0.9, 7.91, 26.81], [-4.02, 4.08, 26.35], [-1.79, 4.61, 43.9], [-0.04, 4.03, 42.99], [0.48, 5.76, 42.07], [-1.8, 4.61, 41.3], [-1.3, 6.35, 40.34], [0.46, 5.78, 39.37], [-1.82, 4.64, 38.73], [-0.07, 4.05, 37.75], [0.45, 5.78, 36.72], [-1.82, 4.63, 36.18], [-1.3, 6.36, 35.15], [0.46, 5.78, 34.14], [-1.82, 4.63, 33.58], [-0.07, 4.05, 32.57], [0.52, 5.79, 31.54], [-1.7, 4.58, 31.01], [-1.24, 6.26, 30.0], [0.5, 5.7, 28.97], [-1.79, 4.74, 28.33], [0.06, 4.17, 27.5], [-0.25, 6.25, 26.45]], "relaxed_positions_A": [[-1.15, 7.33, 6.5], [-1.86, 9.64, 6.6], [1.29, 1.43, 6.53], [1.72, 3.7, 6.63], [-1.45, 6.9, 8.49], [1.47, 4.09, 8.45], [-2.52, 8.63, 8.55], [-0.03, 5.16, 8.39], [2.82, 5.53, 8.42], [0.63, 2.26, 8.6], [1.74, 3.92, 10.46], [-4.52, 7.1, 10.61], [-1.76, 9.87, 10.56], [-1.23, 6.88, 10.58], [1.51, 4.14, 12.54], [-1.45, 7.01, 12.54], [0.11, 5.5, 12.54], [-2.77, 8.28, 12.54], [0.28, 2.45, 12.54], [3.16, 5.42, 12.54], [-1.26, 6.82, 14.49], [-1.7, 10.05, 14.55], [-4.5, 7.16, 14.55], [1.72, 3.93, 14.61], [-1.47, 7.02, 16.56], [1.52, 4.12, 16.56], [-2.87, 8.38, 16.56], [0.2, 5.4, 16.56], [3.07, 5.33, 16.56], [0.36, 2.53, 16.56], [1.72, 3.93, 18.51], [-4.5, 7.16, 18.57], [-1.7, 10.05, 18.57], [-1.26, 6.82, 18.63], [1.53, 4.15, 20.56], [-1.44, 7.03, 20.61], [0.04, 5.45, 20.7], [-2.79, 8.3, 20.53], [0.26, 2.47, 20.71], [3.11, 5.48, 20.36], [-1.41, 7.1, 22.6], [-1.55, 9.64, 22.67], [-4.39, 6.93, 22.31], [2.08, 4.25, 22.57], [-1.42, 6.82, 24.77], [1.38, 3.97, 24.29], [-2.66, 8.9, 24.68], [0.13, 5.34, 24.04], [1.6, 4.36, 26.11], [0.31, 2.59, 23.92], [-0.97, 1.56, 6.5], [-1.68, 3.87, 6.6], [1.12, 7.2, 6.53], [1.54, 9.47, 6.63], [4.32, 6.9, 8.49], [1.29, 9.86, 8.45], [-2.34, 2.86, 8.55], [-0.2, 10.93, 8.39], [-2.95, 5.53, 8.42], [0.45, 8.03, 8.6], [-4.03, 3.92, 10.46], [1.26, 7.1, 10.61], [-1.59, 4.1, 10.56], [-1.05, 1.11, 10.58], [1.33, 9.91, 12.54], [4.32, 7.01, 12.54], [-0.07, 11.27, 12.54], [3.0, 8.28, 12.54], [0.1, 8.22, 12.54], [-2.62, 5.42, 12.54], [4.51, 6.82, 14.49], [-1.53, 4.28, 14.55], [1.27, 7.16, 14.55], [1.54, 9.7, 14.61], [4.31, 7.02, 16.56], [1.34, 9.89, 16.56], [2.9, 8.38, 16.56], [0.03, 11.17, 16.56], [-2.7, 5.33, 16.56], [0.18, 8.3, 16.56], [1.54, 9.7, 18.51], [1.27, 7.16, 18.57], [-1.53, 4.28, 18.57], [4.51, 6.82, 18.63], [1.34, 9.83, 20.57], [4.24, 6.97, 20.61], [-5.62, 5.52, 20.72], [-2.59, 2.54, 20.47], [0.05, 8.24, 20.47], [-2.68, 5.46, 20.62], [4.07, 6.8, 22.6], [-1.41, 4.28, 22.47], [1.48, 7.02, 22.78], [1.52, 9.49, 22.65], [-1.15, 1.24, 24.61], [-4.32, 4.26, 24.46], [2.53, 7.49, 25.0], [-5.53, 5.54, 24.21], [-2.71, 5.26, 24.37], [0.05, 8.39, 24.84], [2.95, 6.86, 43.88], [4.7, 6.28, 42.97], [-0.37, 2.24, 42.05], [2.94, 6.86, 41.28], [-2.16, 2.83, 40.32], [-0.4, 2.26, 39.35], [2.92, 6.89, 38.71], [4.67, 6.3, 37.74], [-0.4, 2.26, 36.7], [2.92, 6.88, 36.16], [-2.15, 2.84, 35.13], [-0.4, 2.27, 34.12], [2.92, 6.88, 33.56], [4.67, 6.3, 32.55], [-0.37, 2.24, 31.59], [2.79, 6.96, 30.85], [-2.54, 3.03, 29.88], [-0.58, 2.56, 29.06], [2.54, 7.48, 28.12], [4.4, 6.77, 27.68], [-0.63, 2.46, 26.37], [-5.1, 5.7, 43.88], [-3.35, 5.13, 42.97], [-2.82, 6.86, 42.05], [-5.11, 5.71, 41.28], [1.34, 1.68, 40.32], [-2.85, 6.88, 39.35], [-5.12, 5.73, 38.71], [-3.38, 5.15, 37.74], [-2.85, 6.88, 36.7], [-5.13, 5.72, 36.16], [1.35, 1.69, 35.13], [-2.85, 6.88, 34.12], [-5.12, 5.73, 33.56], [-3.38, 5.15, 32.55], [-2.92, 6.91, 31.59], [-5.28, 5.75, 30.92], [1.2, 1.77, 29.99], [-2.93, 6.91, 29.14], [-5.27, 6.19, 28.3], [-3.44, 5.61, 27.56], [-2.77, 7.19, 26.45], [1.9, 3.4, 43.88], [-2.3, 8.59, 42.97], [4.17, 4.55, 42.05], [1.89, 3.4, 41.28], [2.39, 5.14, 40.32], [4.15, 4.57, 39.35], [1.87, 3.42, 38.71], [-2.33, 8.61, 37.74], [4.14, 4.57, 36.7], [1.87, 3.42, 36.16], [2.4, 5.15, 35.13], [4.15, 4.57, 34.12], [1.87, 3.42, 33.56], [-2.33, 8.61, 32.55], [4.02, 4.6, 31.47], [1.75, 3.49, 31.03], [2.19, 5.17, 30.0], [3.89, 5.01, 28.82], [1.84, 3.43, 28.39], [3.41, 3.5, 26.82], [4.17, 5.49, 26.13], [-0.55, 8.01, 43.88], [1.2, 7.44, 42.97], [1.72, 9.17, 42.05], [-0.56, 8.02, 41.28], [-0.06, 9.75, 40.32], [1.7, 9.19, 39.35], [-0.58, 8.04, 38.71], [1.17, 7.46, 37.74], [1.69, 9.19, 36.7], [-0.58, 8.03, 36.16], [-0.05, 9.76, 35.13], [1.7, 9.19, 34.12], [-0.58, 8.03, 33.56], [1.17, 7.46, 32.55], [1.68, 9.18, 31.56], [-0.68, 8.13, 30.74], [-0.37, 9.9, 29.74], [1.51, 9.76, 29.04], [-0.69, 8.76, 27.79], [0.95, 7.86, 26.74], [-4.03, 4.08, 26.34], [-1.6, 4.55, 43.88], [0.15, 3.97, 42.97], [0.67, 5.7, 42.05], [-1.61, 4.56, 41.28], [-1.11, 6.29, 40.32], [0.65, 5.73, 39.35], [-1.62, 4.58, 38.71], [0.12, 3.99, 37.74], [0.65, 5.73, 36.7], [-1.63, 4.57, 36.16], [-1.1, 6.3, 35.13], [0.65, 5.73, 34.12], [-1.63, 4.57, 33.56], [0.12, 3.99, 32.55], [0.53, 5.78, 31.53], [-1.72, 4.6, 31.0], [-1.21, 6.27, 29.98], [0.53, 5.7, 28.96], [-1.76, 4.74, 28.32], [0.09, 4.17, 27.49], [-0.25, 6.24, 26.44]], "largest_force_eV_per_A": 0.048}, "notes_on_the_results": {"warnings": ["The joined cell has rearranged, moving an atom of O in Pb₂ZrTiO₆ by 2.3 Å, and another search could end elsewhere.", "The crystals have begun to react or mix, and the values include that. These atoms have lost at least half of their shortest bonds to their own crystal, and are bonded to the other: 1 O of Pb₂ZrTiO₆ (from Zr to Zr) and 1 O of Pb₂ZrTiO₆ (from Ti to Zr).", "The comparison with measurements had no search of the whole zone, and took every spin–orbit shift from r²SCAN, so it doesn't test how the edges of Pb₂ZrTiO₆ are found here."]}, "run_times": ["structure search with the learned potential PET-MAD and D3 (205 atoms): 778 s on 16 vCPUs (Intel Xeon).", "r²SCAN+rVV10 potentials and edges of a bulk crystal in our DFT code, 2 runs (6 to 10 atoms): 4 to 7 s each on 16 vCPUs (AMD EPYC).", "HSE06 band edges of a bulk crystal in our DFT code, 2 runs (6 to 10 atoms): 6 to 39 s each on 16 vCPUs (AMD EPYC, Intel Xeon).", "r²SCAN+rVV10 relaxation of a slab in our DFT code, 5 runs (100 to 205 atoms): 43 to 502 s each on 16 vCPUs (AMD EPYC).", "r²SCAN+rVV10 single point of a slab in our DFT code, 2 runs (205 atoms): 361 to 544 s each on 60 vCPUs (Intel Xeon).", "r²SCAN+rVV10 single point of a slab in our DFT code, 3 runs (100 to 105 atoms): 67 to 167 s each on 16 vCPUs (AMD EPYC, Intel Xeon).", "HSE06 band edges of Pb₂ZrTiO₆, at listed points and over the zone, in our DFT code (10 atoms): 21 s on 16 vCPUs (AMD EPYC).", "HSE06 band edges of Pb₂ZrTiO₆ over the zone, without and with spin–orbit coupling, each started from r²SCAN, in our DFT code (10 atoms): 351 s on 16 vCPUs (Intel Xeon).", "HSE06 band edges of ZrO₂, at listed points and over the zone, in our DFT code (6 atoms): 6 s on 16 vCPUs (Intel Xeon)."]}